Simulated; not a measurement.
{"series": "Ideal strengths of wurtzite InP", "what_changes": "the load", "about": "These values are gathered from the members' own records, and the series may have further members that aren't given here. A pair of members is compared in the methods that have both. The methods disagree on it if two put it in opposite orders, each by more than any stated margin, and it's otherwise too close to tell if one is within that margin. Signs are counted likewise. A percentage is null where the mean size is within the margin. Agreement between methods doesn't show that they're right.", "quantities": [{"quantity": "the peak stress, in GPa", "methods_and_checks": [{"for": ["tension along [0 0 0 1]", "tension along [1 0 -1 0]", "tension along [2 -1 -1 0]"], "about": "The ideal strength is the first peak of the true stress against the engineering strain, along a path that keeps the cell's periodicity and the symmetry that the load leaves. It is an upper bound for a crystal with no defects, and real ones usually fail far below it. Each functional followed its own path in VASP 6.6.1 (a patched build), but any value of HSE06's is an estimate from a single point. On the cases calculated so far, the main method missed its check against published measurements, most of them taken from abstracts or at second hand: the limit in tension should be at least the strength of the best whiskers, nanowires and sheets, and was 2.4 times that at the median of 31 axes. But it was over 10% below in 5, mostly fcc metals along [1 1 0], whose measurements are themselves doubtful. Over all, the order was right in 84% of the pairs whose measurements differ by over 30%."}, {"for": ["shear on (0 0 0 1) along [1 -1 0 0]", "shear on (0 0 0 1) along [2 -1 -1 0]", "shear on (1 0 -1 0) along [-1 2 -1 0]"], "about": "The ideal strength is the first peak of the true stress against the engineering strain, along a path that keeps the cell's periodicity and the symmetry that the load leaves. It is an upper bound for a crystal with no defects, and real ones usually fail far below it. Each functional followed its own path in VASP 6.6.1 (a patched build), but any value of HSE06's is an estimate from a single point. On the cases calculated so far, the main method missed its check against published measurements, most of them taken from abstracts or at second hand: a crystal's lowest limit in shear differed from the stress at an indenter's first pop-in by 38% (1.9 GPa) at the median of 22 crystals, and was the higher in 12, and the order was right in 83% of the pairs whose measurements differ by over 30%."}], "members": [{"member": "tension along [0 0 0 1]", "r2SCAN": 12.6, "PBEsol": 12.6, "RPBE": 9.28, "HSE06": 12.6}, {"member": "tension along [1 0 -1 0]", "r2SCAN": 12.3, "PBEsol": 11.9, "RPBE": 9.2, "HSE06": 12.5}, {"member": "tension along [2 -1 -1 0]", "r2SCAN": 11.3, "PBEsol": 10.1, "RPBE": 9.8, "HSE06": 12.2}, {"member": "shear on (0 0 0 1) along [1 -1 0 0]", "r2SCAN": 5.8, "PBEsol": 4.95, "RPBE": 5.27, "HSE06": 6.17}, {"member": "shear on (0 0 0 1) along [2 -1 -1 0]", "r2SCAN": 5.64, "PBEsol": 4.98, "RPBE": 5.13, "HSE06": 6.07}, {"member": "shear on (1 0 -1 0) along [-1 2 -1 0]", "r2SCAN": 5.89, "PBEsol": 5.1, "RPBE": 5.33, "HSE06": 6.31}], "agreement": {"margin": 0.2, "all methods": {"on_each_member's_sign": {"agree": 6, "disagree": 0}, "on_each_pair's_order": {"agree": 9, "disagree": 2, "too_close_to_tell": 4}}, "PBEsol against r2SCAN": {"on_each_member's_sign": {"agree": 6, "disagree": 0}, "on_each_pair's_order": {"agree": 12, "disagree": 0, "too_close_to_tell": 3}, "mean_difference": -0.65, "mean_absolute_difference_as_percent_of_the_mean_size": 7.3, "mean_absolute_difference_in_changes_between_members_as_percent_of_their_mean_size": 12.5}, "RPBE against r2SCAN": {"on_each_member's_sign": {"agree": 6, "disagree": 0}, "on_each_pair's_order": {"agree": 9, "disagree": 2, "too_close_to_tell": 4}, "mean_difference": -1.59, "mean_absolute_difference_as_percent_of_the_mean_size": 17.8, "mean_absolute_difference_in_changes_between_members_as_percent_of_their_mean_size": 38.0}, "HSE06 against r2SCAN": {"on_each_member's_sign": {"agree": 6, "disagree": 0}, "on_each_pair's_order": {"agree": 12, "disagree": 0, "too_close_to_tell": 3}, "mean_difference": 0.387, "mean_absolute_difference_as_percent_of_the_mean_size": 4.3, "mean_absolute_difference_in_changes_between_members_as_percent_of_their_mean_size": 8.8}}}, {"quantity": "the strain at the peak, in per cent", "methods_and_checks": [{"for": ["tension along [0 0 0 1]", "tension along [1 0 -1 0]", "tension along [2 -1 -1 0]"], "about": "The ideal strength is the first peak of the true stress against the engineering strain, along a path that keeps the cell's periodicity and the symmetry that the load leaves. It is an upper bound for a crystal with no defects, and real ones usually fail far below it. Each functional followed its own path in VASP 6.6.1 (a patched build), but any value of HSE06's is an estimate from a single point. On the cases calculated so far, the main method missed its check against published measurements, most of them taken from abstracts or at second hand: the limit in tension should be at least the strength of the best whiskers, nanowires and sheets, and was 2.4 times that at the median of 31 axes. But it was over 10% below in 5, mostly fcc metals along [1 1 0], whose measurements are themselves doubtful. Over all, the order was right in 84% of the pairs whose measurements differ by over 30%."}, {"for": ["shear on (0 0 0 1) along [1 -1 0 0]", "shear on (0 0 0 1) along [2 -1 -1 0]", "shear on (1 0 -1 0) along [-1 2 -1 0]"], "about": "The ideal strength is the first peak of the true stress against the engineering strain, along a path that keeps the cell's periodicity and the symmetry that the load leaves. It is an upper bound for a crystal with no defects, and real ones usually fail far below it. Each functional followed its own path in VASP 6.6.1 (a patched build), but any value of HSE06's is an estimate from a single point. On the cases calculated so far, the main method missed its check against published measurements, most of them taken from abstracts or at second hand: a crystal's lowest limit in shear differed from the stress at an indenter's first pop-in by 38% (1.9 GPa) at the median of 22 crystals, and was the higher in 12, and the order was right in 83% of the pairs whose measurements differ by over 30%."}], "members": [{"member": "tension along [0 0 0 1]", "r2SCAN": 16.0, "PBEsol": 16.7, "RPBE": 15.0}, {"member": "tension along [1 0 -1 0]", "r2SCAN": 18.4, "PBEsol": 20.0, "RPBE": 16.4}, {"member": "tension along [2 -1 -1 0]", "r2SCAN": 25.0, "PBEsol": 22.5, "RPBE": 30.0}, {"member": "shear on (0 0 0 1) along [1 -1 0 0]", "r2SCAN": 31.5, "PBEsol": 28.0, "RPBE": 31.5}, {"member": "shear on (0 0 0 1) along [2 -1 -1 0]", "r2SCAN": 31.5, "PBEsol": 28.0, "RPBE": 30.1}, {"member": "shear on (1 0 -1 0) along [-1 2 -1 0]", "r2SCAN": 28.0, "PBEsol": 24.5, "RPBE": 28.0}], "agreement": {"margin": 2.0, "all methods": {"on_each_member's_sign": {"agree": 6, "disagree": 0}, "on_each_pair's_order": {"agree": 10, "disagree": 0, "too_close_to_tell": 5}}, "PBEsol against r2SCAN": {"on_each_member's_sign": {"agree": 6, "disagree": 0}, "on_each_pair's_order": {"agree": 13, "disagree": 0, "too_close_to_tell": 2}, "mean_difference": -1.78, "mean_absolute_difference_as_percent_of_the_mean_size": 10.2, "mean_absolute_difference_in_changes_between_members_as_percent_of_their_mean_size": 32.6}, "RPBE against r2SCAN": {"on_each_member's_sign": {"agree": 6, "disagree": 0}, "on_each_pair's_order": {"agree": 10, "disagree": 0, "too_close_to_tell": 5}, "mean_difference": 0.1, "mean_absolute_difference_as_percent_of_the_mean_size": 6.2, "mean_absolute_difference_in_changes_between_members_as_percent_of_their_mean_size": 33.6}}}]}